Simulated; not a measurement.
{"reaction": "AlH(CH3)2 + Br → AlH(CH2)(CH3) + HBr", "what": "Abstraction in the gas: Br takes H from C.", "about": "One reaction of two uncharged molecules in the gas. The first is a precursor for atomic layer or chemical vapour deposition, a fragment of one or the product of its earlier exchanges, and the other a co-reactant, etchant, by-product or radical that it may meet. Such reactions run where doses overlap, and are only analogues of those on a surface. The reaction was listed by rule, so the same pair may react faster in another way, and its molecules may never have been made. Each is taken as a monomer, though some, such as BH3 and many of Al's, dimerise. Formulas show which atoms are joined, and no multiple bonds.", "method": {"program": "PySCF 2.15.1, in Gaussian basis sets with density fitting. Elements beyond Kr have scalar-relativistic core potentials, and lighter ones no relativity.", "search": "The learned potential OrbMol-v2 searched each molecule's shapes, conformers and spins. It sought the path from random guesses with the bonds half made, and by drawing the free molecules together, and followed each saddle down on both sides. Isomers of one complex are taken to interconvert freely.", "structures": "The lowest few forms of each molecule and the lowest path's saddles were relaxed in ωB97X-D3(BJ), in def2-TZVP with def2-SVP on C and H. So were that path's intermediates, and the reactants' complex and the deepest one where the potential binds them by over 34 kJ/mol, in one whole spin. That functional also gave the harmonic vibrations (by finite differences), the dipoles, the Mayer bond orders and the Hirshfeld charges, whose free atoms are spherical, spin-restricted Hartree–Fock ones.", "energies": "Single points on those structures in def2-TZVPD, with no counterpoise correction. ωB97M-V is the main method, and each molecule has the spin that is lowest in it. Open shells are unrestricted, and so is a singlet saddle, pair's complex or molecule with a partly filled d shell, where ωB97X-D3(BJ) finds that lower. Those states were tested for stability only in that functional, from which the others start. The d⁰ molecules of Cr, Ru and Os were tested too, unless a doubt says otherwise, but are taken as open shells only where all four functionals prefer that by 8 kJ/mol or more, since exact exchange favours it. Other singlet molecules are restricted and untested. r²SCAN has no exact exchange, and usually puts barriers too low. Spin–orbit coupling is left out, but for the levels of free O, OH and halogen atoms, which are from separate first-order PBE0 runs in our DFT code.", "CCSD(T)": "On restricted Hartree–Fock orbitals with a frozen core, in def2-TZVPP, plus MP2's change on going to def2-QZVPP. It isn't extrapolated to a complete basis. Transition metals' outer s and p shells, and the d shells of Ga to Br and In to I, are correlated in these valence bases with no counterpoise correction, which overbinds their saddles and complexes (by up to 26 kJ/mol, or 39%, in a few tests in MP2).", "thermal_terms": "Ideal gases at 1 bar, of rigid rotors with unscaled harmonic vibrations, each in one conformer. The entropy of modes under about 100 cm⁻¹ is damped by Grimme's formula. All the methods share these terms.", "rates": "Transition-state theory from the free reactants over each saddle, with Eckart's tunnelling. That is in series with their meeting, as hard spheres 5 Å across, and with the products' parting, by detailed balance with such a meeting (or for a single product, with its falling apart at kT/h). They're forward rates, in the limit of high pressure, with any complex in a steady state. An error of 10 kJ/mol changes one eightfold at 300 °C. The shared entropies' error can be tenfold too, and isn't in the spread."}, "known_errors": ["Against measurements on small molecules, ωB97M-V missed three of our five marks. Its reaction enthalpies are off by 7 kJ/mol on average (8%) in 27 cases with no transition metal, which passed, and by 20 (24%) in 14 with one, which missed. Its 16 rates of abstraction are off threefold on average, which passed. Its 12 other rates are off twentyfold, and their changes between like cases by 106%, which missed. The worst are its only two of transition metals: Ti(NMe2)4 with NH3 is ten million times too slow, for no known reason, and Fe(CO)4 with H2, which changes spin, 20,000 times too fast. Its 20 activation energies are off by 7 kJ/mol (42%), which missed. In that order CCSD(T), which lacks that Ti case, is off by 6%, 16%, elevenfold, eightfold and 21%. Four more cases have no calculated rate. Nearly all the rates are of silanes and germanes, and none is of Mo, W, Ru, Rh or Ir, nor of an exchange between centres, a silylation, an addition to an oxo or a transfer of O.", "In 47 random cases with a rate, most of them small, a separate search from other random starts gave one over ten times higher in 1 (2%), by 300,000 times, and over ten times lower in 2.", "DFT refines only the potential's lowest saddle for a stage, unless that fails. "], "molecules": {"AlH(CH3)2": {"spin": "singlet", "reacting_bonds": ["C–H 1.11 Å, order 0.93"], "charges_e": ["Al +0.55", "C -0.32"], "dipole_D": 0.75, "symmetry_number": 2}, "Br": {"spin": "doublet", "dipole_D": 0.0, "symmetry_number": 1}, "AlH(CH2)(CH3)": {"spin": "doublet", "charges_e": ["Al +0.52"], "dipole_D": 0.84, "symmetry_number": 1}, "HBr": {"spin": "singlet", "reacting_bonds": ["Br–H 1.42 Å, order 0.99"], "charges_e": ["Br -0.10"], "dipole_D": 0.95, "symmetry_number": 1}}, "reaction_enthalpy_at_298_K_kJ_mol": {"ωB97M-V": 52.3, "PW6B95-D3(BJ)": 47.2, "PBE0-D3(BJ)": 41.5, "r²SCAN-D4": 28.9, "CCSD(T)": 42.4, "range": "23.4 kJ/mol, 55% of their mean size", "signs": "agree"}, "of_which_zero_point_kJ_mol": -15.9, "reaction_entropy_at_298_K_J_mol_K": 20.4, "ωB97M-V_reaction_free_energy_at_1_bar_kJ_mol": {"100 °C": 44.3, "200 °C": 41.5, "300 °C": 38.6, "400 °C": 35.5}, "paths": [{"whole_spin": "doublet", "tries": 276, "path": "The lowest found. A lower one may exist.", "stages": [{"saddle_between": "the reactants' complex and the products' complex, by descents in DFT", "imaginary_mode_cm-1": "201i", "enthalpy_over_the_free_reactants_at_298_K_kJ_mol": {"ωB97M-V": 33.8, "PW6B95-D3(BJ)": 25.6, "PBE0-D3(BJ)": 16.6, "r²SCAN-D4": 4.0, "CCSD(T)": 24.9, "range": "29.8 kJ/mol, 142% of their mean size", "signs": "agree"}, "of_which_zero_point_kJ_mol": -13.2, "entropy_at_298_K_J_mol_K": -107.4, "parting": ["C–H 2.14 Å, order 0.09"], "forming": ["Br–H 1.45 Å, order 0.88"], "other_bonds_between_the_two": ["Al–Br 2.85 Å, order 0.26"], "charge_on_the_first_reactants_atoms_e": -0.03, "spin_on_them": 0.92, "structure_Å": "Al 0.00 0.00 0.00; C 1.32 1.42 -0.20; H 1.75 1.72 0.77; H 2.15 1.13 -0.86; H 0.86 2.33 -0.64; C -0.35 -1.19 -1.52; H 1.05 -2.28 -0.32; H -1.18 -1.90 -1.57; H 0.21 -1.15 -2.47; H -1.04 -0.04 1.20; Br 1.74 -2.06 0.93"}], "lowest_complexes_found": [{"what": "the reactants' complex", "enthalpy_over_the_free_reactants_at_298_K_kJ_mol": {"ωB97M-V": -117.3, "PW6B95-D3(BJ)": -131.4, "PBE0-D3(BJ)": -136.8, "r²SCAN-D4": -154.1, "range": "36.8 kJ/mol, 27% of their mean size", "signs": "agree"}, "entropy_at_298_K_J_mol_K": -99.7, "parting": ["C–H 1.09 Å, order 0.95"], "forming": ["Br–H 3.42 Å, order 0.00"], "other_bonds_between_the_two": ["Al–Br 2.28 Å, order 1.07"], "charge_on_the_first_reactants_atoms_e": 0.24, "spin_on_them": 0.96}]}], "rates": {"°C": [100, 200, 300, 400], "log10_rate_constant_cm3_per_molecule_and_s": {"ωB97M-V": [-16.7, -15.5, -14.6, -13.9], "PW6B95-D3(BJ)": [-15.6, -14.6, -13.8, -13.3], "PBE0-D3(BJ)": [-14.5, -13.6, -13.0, -12.6], "r²SCAN-D4": [-12.7, -12.2, -11.9, -11.6], "CCSD(T)": [-15.5, -14.5, -13.8, -13.2], "range": [4.0, 3.3, 2.7, 2.3]}, "ωB97M-V_log10_chance_per_collision": [-7.3, -6.1, -5.3, -4.6], "ωB97M-V_limited_at_300_°C_by": "a saddle", "ωB97M-V_tunnelling_factor_at_the_highest_saddle": [1.0, 1.0, 1.0, 1.0]}, "doubts": ["Some of these results are doubtful; see the notes after them."], "notes_on_the_results": {"doubts": ["At 100 °C and 1 bar a complex's free energy in ωB97M-V is 80 kJ/mol under both the free reactants' and the products'. So once collisions have cooled it the pair can be held there, and the products may come far more slowly than this rate, which counts only free reactants."]}, "run_times": ["search over shapes, conformers and spins, with the learned potential OrbMol-v2, 3 runs (2 to 10 atoms): 14 to 25 s each on 4 vCPUs (AMD EPYC).", "ωB97X-D3(BJ) relaxations and vibrations, and single points in four functionals, in PySCF, 4 runs (1 to 10 atoms): 7 to 182 s each on 4 vCPUs (AMD EPYC).", "search for a reaction's path, with the learned potential OrbMol-v2, 2 runs (11 atoms): 308 to 461 s each on 16 vCPUs (AMD EPYC).", "ωB97X-D3(BJ) saddle search and vibrations, and single points in four functionals, in PySCF (11 atoms): 892 s on 4 vCPUs (AMD EPYC).", "ωB97X-D3(BJ) relaxation of a complex, its vibrations, and single points in four functionals, in PySCF (11 atoms): 366 s on 4 vCPUs (AMD EPYC).", "CCSD(T) in a triple-zeta basis, and MP2 in that and a quadruple-zeta one, in PySCF (11 atoms): 1,703 s on 16 vCPUs (AMD EPYC).", "CCSD(T) in a triple-zeta basis, and MP2 in that and a quadruple-zeta one, in PySCF, 3 runs (1 to 10 atoms): 5 to 158 s each on 4 vCPUs (AMD EPYC).", "CCSD(T) in a triple-zeta basis, and MP2 in that and a quadruple-zeta one, in PySCF (9 atoms): 284 s on 8 vCPUs (AMD EPYC)."]}